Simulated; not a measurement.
{"material": "Immm Ti₃B₄(001) on F-43m ScPtSb(110)", "family": "metals on semiconductors and insulators", "design": {"substrate": "ScPtSb", "film": "Ti3B4", "fit": 1}, "method": "One abrupt interface between two stoichiometric slabs in vacuum, at 0 K, with the film strained to the substrate. Indices are on the axes of each space group's standard setting. Each crystal was relaxed beforehand in r²SCAN+rVV10 in VASP. The learned potential PET-MAD ranked its faces and endings, and with D3 chose the arrangement, and but for magnetic metals and some other magnets set the film's thinning and inner displacements and each slab's far face, which DFT holds as they are. r²SCAN+rVV10 in our DFT code (PAW, 480 eV, dipole correction) relaxed up to 6 Å on each side of the interface, and the same atoms of each slab alone, for up to three pairs of endings. The values are those of the pair with the highest work of separation less the cost of its two cuts, which is the potential's less what the bare slabs gain in DFT. Band edges are those of the unstrained bulk crystals in HSE06, plus any spin–orbit shift from r²SCAN in VASP, lined up by the atoms' potentials in each slab's middle, and followed to the interface along any field there.", "check_against_measurements": {"summary": "The barriers were compared with published measurements on 249 pairs, whatever face was measured and with a pair's two barriers related by its measured gap, and were 0.45 eV off for electrons and 0.53 for holes (root mean square), with the largest misses on wide gaps. Their differences between two substrates under one metal beat predicting none, though for electrons only narrowly without the gaps of over 5 eV, but those between two metals on one substrate didn't: they were 0.44 eV off against 0.38, though 70% of those measured at 0.2 eV or more had the right sign. The works were compared with those of 62 pairs, mostly from liquid drops on ceramics or glass and then raised by 28% (the median by which the solid metals' calculated surface energies exceed their liquids' measured surface tensions), and were 0.76 J/m² too high on average, most of all on nitrides, SiC and diamond, and their differences were worse than predicting none (1.04 against 0.54 J/m²). The dipole is unchecked. Where two metals' barriers were calculated to differ by 0.65 eV or more, the measured difference was typically a third of that, so a ranking of metals is the calculation's, and may not hold in real contacts. The 25 electron barriers that were calculated at 0.6 eV or less, with 1.5 eV or more for holes, were 0.5 eV too low on average. About a fifth of the library was added after this comparison: most of its magnets, ordered alloys and semimetals, every crystal of over 24 atoms, and those with Pr, Nd or a noble gas. Eleven electron barriers with those metals, seven of them Cr's, were then 0.77 eV off, or 0.43 without Cr on BN, which was 2.2 eV too low. Three more were stopped unfinished.", "properties": {"electron barrier": {"bar": "missed, with an error in a change of substrate of 0.63 eV, against a bar of 0.40 and 1.31 for predicting no change", "least_change_taken_as_resolved": "0.65 eV"}, "hole barrier": {"bar": "missed, with an error in a change of substrate of 0.80 eV, against a bar of 0.40 and 1.71 for predicting no change", "least_change_taken_as_resolved": "0.8 eV"}}, "failed": {"a barrier's change between two metals on one substrate": "an error of 0.44 eV, against a bar of 0.40 and 0.38 for predicting no change", "work of separation": "an error in a change of 1.04 J/m², against a bar of 0.45 and 0.54 for predicting no change"}}, "known_limit": "Against measurements of liquid metals on crystals with a gap, this method's works of separation did worse than predicting no change. They are those of ideal, clean faces, and can be many times the measured ones, above all on diamond, SiC and nitrides. Our DFT code often warns that a k-mesh, which is shifted off Γ, lacks the crystal's symmetry. For 107 bulk crystals with that warning, the HSE06 gaps were within 0.1 eV of VASP's. Its effect on the slabs is untested.", "warnings": ["Nothing tests how far the two crystals would react in time, or whether this interface could be grown. Other faces, endings or oxygen contents can give very different values."], "caution": "Some of these results are doubtful; see the notes after them.", "substrate": {"formula": "ScPtSb", "space_group": "F-43m", "lattice_lengths_A": [6.338, 6.338, 6.338], "face": "(110)", "cells_in_the_ending": 1, "outer_planes_before_relaxing": "ScPtSb, ScPtSb at 2.2 Å", "on_the_relaxed_bare_face": "each element's outermost atom lies at a depth of 0.0 Å for Sb, 0.3 Å for Sc and 0.4 Å for Pt", "hse06_gap_eV": 0.78, "r2scan_rvv10_gap_without_spin_orbit_coupling_eV": 0.75, "spin_orbit_coupling_included": true, "bare_ionisation_energy_eV": 4.01, "bare_electron_affinity_eV": 3.23}, "film": {"formula": "Ti3B4", "space_group": "Immm", "lattice_lengths_A": [3.033, 3.254, 13.715], "face": "(001)", "cells_in_the_ending": 1, "outer_planes_before_relaxing": "Ti, B at 0.7 Å, B at 1.7 Å, Ti at 2.5 Å", "on_the_relaxed_bare_face": "each element's outermost atom lies at a depth of 0.0 Å for Ti and 0.7 Å for B", "note": "The lattice lengths are the unstrained crystal's, and the bare levels the strained film's.", "bare_work_function_eV": 3.98}, "fit": "6 cells of Ti₃B₄(001) on 2 of ScPtSb(110), with [010] along [001], in 56.8 Å² and 144 atoms; the film is strained by −1.5% and −2.6% in the plane and +1.0% along its normal", "values": {"electron_barrier_eV": 0.78, "hole_barrier_eV": -0.0, "work_of_separation_J_per_m2": 2.44, "shortest_distance_across_A": 2.58, "interface_dipole_eV": -0.03}, "standard_errors": {}, "definitions": {"electron_barrier_eV": "The substrate's conduction edge less the Fermi level.", "hole_barrier_eV": "The Fermi level less the substrate's valence edge.", "work_of_separation_J_per_m2": "The energy to part the interface into two relaxed slabs, with the film still strained.", "shortest_distance_across_A": "The shortest distance between an atom of the substrate and one of the film.", "interface_dipole_eV": "How far joining raises the film's levels against the substrate's, from where a common vacuum level puts them."}, "search": ["the learned potential PET-MAD, with D3's dispersion, relaxed 32 placings, and has a work of separation of 2.98 J/m² for this one", "ScPtSb ends, before relaxing and in one cell of its face, in ScPtSb, ScPtSb at 2.2 Å", "Ti₃B₄ ends, before relaxing and in one cell of its face, in Ti, B at 0.7 Å, B at 1.7 Å, Ti at 2.5 Å"], "other_endings": [], "bonding": "shortest distance across 2.58 Å (Ti–Pt, the film's atom first); contacts within 1.17 times their covalent radii and 0.7 Å of both atoms' shortest: Ti–Pt 7.0 per nm² at 2.58–3.27 Å, Ti–Sb 10.6 per nm² at 2.91–3.18 Å, Ti–Sc 7.0 per nm² at 3.11–3.29 Å", "structure": {"cell_A": [[0.0, 6.338, 0.0], [-8.964, 0.0, 0.0], [0.0, 0.0, 48.0]], "symbols": "Sc Pt Sb Sc Pt Sb Sc Pt Sb Sc Pt Sb Sc Pt Sb Sc Pt Sb Sc Pt Sb Sc Pt Sb Sc Pt Sb Sc Pt Sb Sc Pt Sb Sc Pt Sb Sc Pt Sb Sc Pt Sb Sc Pt Sb Sc Pt Sb Sc Pt Sb Sc Pt Sb Sc Pt Sb Sc Pt Sb Ti B B Ti B B Ti Ti B B Ti B B Ti Ti B B Ti B B Ti Ti B B Ti B B Ti Ti B B Ti B B Ti Ti B B Ti B B Ti Ti B B Ti B B Ti Ti B B Ti B B Ti Ti B B Ti B B Ti Ti B B Ti B B Ti Ti B B Ti B B Ti Ti B B Ti B B Ti", "substrate_atoms": 60, "positions_from_the_learned_potential_A": [[-2.24, 3.08, 6.9], [-4.48, 1.5, 6.99], [-2.24, 6.24, 6.62], [-4.48, 6.32, 9.04], [-2.24, 4.74, 9.05], [-4.48, 3.18, 9.05], [-2.24, 3.17, 11.29], [-4.48, 1.58, 11.29], [-2.24, 0.0, 11.29], [-4.48, 0.0, 13.53], [-2.24, 4.75, 13.53], [-4.48, 3.17, 13.53], [-2.24, 3.17, 15.77], [-4.48, 1.58, 15.77], [-2.24, 0.0, 15.77], [-4.48, 0.0, 18.01], [-2.24, 4.75, 18.01], [-4.48, 3.17, 18.01], [-2.24, 3.17, 20.25], [-4.48, 1.58, 20.25], [-2.24, 0.0, 20.25], [-4.48, 6.33, 22.47], [-2.24, 4.75, 22.48], [-4.48, 3.19, 22.47], [-2.23, 3.17, 24.75], [-4.49, 1.58, 24.65], [-2.23, 6.33, 24.7], [-4.48, 6.27, 26.79], [-2.32, 4.75, 26.95], [-4.49, 2.97, 27.0], [-6.72, 3.08, 6.9], [-8.96, 1.5, 6.99], [-6.72, 6.24, 6.62], [-8.96, 6.32, 9.04], [-6.73, 4.74, 9.05], [-8.96, 3.18, 9.05], [-6.72, 3.17, 11.29], [0.0, 1.58, 11.29], [-6.72, 0.0, 11.29], [0.0, 0.0, 13.53], [-6.72, 4.75, 13.53], [0.0, 3.17, 13.53], [-6.72, 3.17, 15.77], [0.0, 1.58, 15.77], [-6.72, 0.0, 15.77], [0.0, 0.0, 18.01], [-6.72, 4.75, 18.01], [0.0, 3.17, 18.01], [-6.72, 3.17, 20.25], [0.0, 1.58, 20.25], [-6.72, 0.0, 20.25], [-0.0, 0.01, 22.49], [-6.74, 4.75, 22.48], [-0.0, 3.17, 22.5], [-6.74, 3.17, 24.75], [-0.01, 1.59, 24.75], [-6.74, 6.33, 24.7], [-0.0, 6.19, 26.93], [-6.65, 4.75, 26.95], [-0.0, 2.92, 27.21], [-2.98, 6.15, 41.38], [-4.48, 1.39, 40.65], [-5.97, 4.56, 39.74], [-4.48, 6.15, 38.86], [-5.97, 4.56, 37.96], [-4.48, 4.56, 37.05], [-5.97, 6.15, 36.3], [-4.48, 1.39, 34.53], [-2.98, 6.15, 33.78], [-4.48, 6.14, 32.87], [-2.98, 4.57, 31.97], [-4.48, 6.14, 31.08], [-5.96, 6.15, 30.22], [-4.48, 4.56, 29.35], [-2.98, 2.98, 41.38], [-4.48, 4.56, 40.65], [-5.97, 1.39, 39.74], [-4.48, 2.98, 38.86], [-5.97, 1.39, 37.96], [-4.48, 1.39, 37.05], [-5.97, 2.98, 36.3], [-4.48, 4.56, 34.53], [-2.98, 2.98, 33.78], [-4.48, 2.98, 32.87], [-2.98, 1.39, 31.98], [-4.48, 3.0, 31.09], [-5.98, 2.98, 30.24], [-4.48, 1.45, 29.45], [-5.97, 6.15, 41.38], [-7.47, 1.39, 40.65], [-8.96, 4.56, 39.74], [-7.47, 6.15, 38.86], [-8.96, 4.56, 37.96], [-7.47, 4.56, 37.05], [-8.96, 6.15, 36.3], [-7.46, 1.39, 34.53], [-5.98, 6.15, 33.78], [-7.47, 6.15, 32.85], [-5.97, 4.57, 31.97], [-7.47, 6.15, 31.05], [-8.96, 6.14, 30.13], [-7.44, 4.52, 29.39], [-5.97, 2.98, 41.38], [-7.47, 4.56, 40.65], [-8.96, 1.39, 39.74], [-7.47, 2.98, 38.86], [-8.96, 1.39, 37.96], [-7.47, 1.39, 37.05], [-8.96, 2.98, 36.3], [-7.46, 4.56, 34.53], [-5.97, 2.98, 33.78], [-7.47, 2.98, 32.87], [-5.97, 1.39, 31.98], [-7.46, 2.96, 31.09], [-8.96, 2.97, 30.26], [-7.44, 1.4, 29.36], [-8.96, 6.15, 41.38], [-1.49, 1.39, 40.65], [-2.99, 4.56, 39.74], [-1.49, 6.15, 38.86], [-2.98, 4.56, 37.96], [-1.49, 4.56, 37.05], [-2.98, 6.15, 36.3], [-1.49, 1.39, 34.53], [-8.96, 6.15, 33.77], [-1.49, 6.15, 32.85], [-8.96, 4.56, 31.96], [-1.49, 6.15, 31.05], [-2.99, 6.15, 30.22], [-1.52, 4.52, 29.39], [-8.96, 2.98, 41.38], [-1.49, 4.56, 40.65], [-2.99, 1.39, 39.74], [-1.49, 2.98, 38.86], [-2.98, 1.39, 37.96], [-1.49, 1.39, 37.05], [-2.98, 2.98, 36.3], [-1.49, 4.56, 34.53], [-8.96, 2.98, 33.78], [-1.49, 2.98, 32.87], [-8.96, 1.38, 31.96], [-1.49, 2.96, 31.09], [-2.98, 2.98, 30.24], [-1.52, 1.4, 29.36]], "relaxed_positions_A": [[-2.24, 3.08, 6.9], [-4.48, 1.5, 6.99], [-2.24, 6.24, 6.62], [-4.48, 6.32, 9.04], [-2.24, 4.74, 9.05], [-4.48, 3.18, 9.05], [-2.24, 3.17, 11.29], [-4.48, 1.58, 11.29], [-2.24, 0.0, 11.29], [-4.48, 0.0, 13.53], [-2.24, 4.75, 13.53], [-4.48, 3.17, 13.53], [-2.24, 3.17, 15.77], [-4.48, 1.58, 15.77], [-2.24, 0.0, 15.77], [-4.48, 0.0, 18.01], [-2.24, 4.75, 18.01], [-4.48, 3.17, 18.01], [-2.24, 3.17, 20.25], [-4.48, 1.58, 20.25], [-2.24, 0.0, 20.25], [-4.48, 6.31, 22.46], [-2.23, 4.73, 22.48], [-4.48, 3.16, 22.48], [-2.23, 3.14, 24.75], [-4.48, 1.53, 24.64], [-2.22, 6.3, 24.7], [-4.48, 6.25, 26.8], [-2.32, 4.77, 26.97], [-4.48, 3.0, 26.97], [-6.72, 3.08, 6.9], [-8.96, 1.5, 6.99], [-6.72, 6.24, 6.62], [-8.96, 6.32, 9.04], [-6.73, 4.74, 9.05], [-8.96, 3.18, 9.05], [-6.72, 3.17, 11.29], [0.0, 1.58, 11.29], [-6.72, 0.0, 11.29], [0.0, 0.0, 13.53], [-6.72, 4.75, 13.53], [0.0, 3.17, 13.53], [-6.72, 3.17, 15.77], [0.0, 1.58, 15.77], [-6.72, 0.0, 15.77], [0.0, 0.0, 18.01], [-6.72, 4.75, 18.01], [0.0, 3.17, 18.01], [-6.72, 3.17, 20.25], [0.0, 1.58, 20.25], [-6.72, 0.0, 20.25], [-0.0, -0.01, 22.48], [-6.73, 4.73, 22.48], [-0.0, 3.15, 22.5], [-6.73, 3.14, 24.75], [-0.0, 1.56, 24.73], [-6.75, 6.3, 24.7], [0.0, 6.22, 26.97], [-6.64, 4.77, 26.97], [0.0, 2.95, 27.19], [-2.99, 6.19, 41.42], [-4.48, 1.44, 40.7], [-5.97, 4.6, 39.79], [-4.48, 6.19, 38.91], [-5.97, 4.61, 38.01], [-4.48, 4.61, 37.09], [-5.97, 6.19, 36.35], [-4.48, 1.44, 34.57], [-2.98, 6.19, 33.82], [-4.48, 6.19, 32.91], [-2.98, 4.61, 32.01], [-4.48, 6.19, 31.14], [-5.96, 6.2, 30.27], [-4.48, 4.57, 29.42], [-2.99, 3.02, 41.42], [-4.48, 4.6, 40.7], [-5.97, 1.44, 39.79], [-4.48, 3.02, 38.91], [-5.97, 1.44, 38.01], [-4.48, 1.44, 37.09], [-5.97, 3.02, 36.35], [-4.48, 4.6, 34.57], [-2.98, 3.02, 33.83], [-4.48, 3.02, 32.92], [-2.98, 1.43, 32.02], [-4.48, 3.03, 31.15], [-5.97, 3.02, 30.28], [-4.48, 1.48, 29.52], [-5.97, 6.19, 41.42], [-7.47, 1.44, 40.7], [-8.96, 4.6, 39.79], [-7.47, 6.19, 38.91], [-8.96, 4.61, 38.01], [-7.47, 4.61, 37.09], [-8.96, 6.19, 36.35], [-7.47, 1.44, 34.57], [-5.98, 6.19, 33.82], [-7.47, 6.19, 32.89], [-5.97, 4.61, 32.01], [-7.47, 6.2, 31.09], [-8.96, 6.19, 30.15], [-7.42, 4.59, 29.43], [-5.97, 3.02, 41.42], [-7.47, 4.6, 40.7], [-8.96, 1.44, 39.79], [-7.47, 3.02, 38.91], [-8.96, 1.44, 38.01], [-7.47, 1.44, 37.09], [-8.96, 3.02, 36.35], [-7.47, 4.6, 34.57], [-5.97, 3.02, 33.83], [-7.47, 3.02, 32.91], [-5.97, 1.43, 32.02], [-7.47, 3.01, 31.14], [-8.96, 3.03, 30.28], [-7.44, 1.45, 29.43], [-8.96, 6.19, 41.42], [-1.49, 1.44, 40.7], [-2.99, 4.6, 39.79], [-1.49, 6.19, 38.91], [-2.99, 4.61, 38.01], [-1.49, 4.61, 37.09], [-2.98, 6.19, 36.35], [-1.49, 1.44, 34.57], [-8.96, 6.19, 33.82], [-1.48, 6.19, 32.89], [-8.96, 4.61, 31.99], [-1.49, 6.2, 31.09], [-3.0, 6.2, 30.27], [-1.54, 4.59, 29.43], [-8.96, 3.02, 41.42], [-1.49, 4.6, 40.7], [-2.99, 1.44, 39.79], [-1.49, 3.02, 38.91], [-2.99, 1.44, 38.01], [-1.49, 1.44, 37.09], [-2.98, 3.02, 36.35], [-1.49, 4.6, 34.57], [-8.96, 3.02, 33.82], [-1.49, 3.02, 32.91], [-8.96, 1.44, 31.99], [-1.49, 3.01, 31.14], [-2.98, 3.02, 30.28], [-1.52, 1.45, 29.43]], "largest_force_eV_per_A": 0.026}, "notes_on_the_results": {"warnings": ["Alone, the slab of ScPtSb has states deep in its gap, as a face that isn't fully reconstructed does. Its bare levels, the dipole and the work may therefore be far from a real surface's, and so may the line-up where the crystals hardly bond.", "A negative barrier's size isn't reliable, since the edges were corrected after the charge had settled, and the k-mesh misses the band's extremum. It means that there is little or no barrier, and that the other is about the gap."]}, "run_times": ["structure search with the learned potential PET-MAD and D3 (144 atoms): 116 s on 16 vCPUs (AMD EPYC).", "r²SCAN+rVV10 potentials and edges of a bulk crystal in our DFT code (3 atoms): 5 s on 16 vCPUs (AMD EPYC).", "HSE06 band edges of a bulk crystal in our DFT code (3 atoms): 10 s on 16 vCPUs (AMD EPYC).", "r²SCAN+rVV10 relaxation of a slab in our DFT code, 3 runs (60 to 144 atoms): 50 to 487 s each on 16 vCPUs (Intel Xeon).", "r²SCAN+rVV10 single point of a slab in our DFT code, 3 runs (60 to 144 atoms): 35 to 529 s each on 16 vCPUs (AMD EPYC, Intel Xeon)."]}